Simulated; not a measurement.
{"material": "Fm-3m Pt(111) on Fm-3m BaF₂(111)", "family": "metals on semiconductors and insulators", "design": {"substrate": "BaF2", "film": "Pt", "fit": 1}, "method": "One abrupt interface between two stoichiometric slabs in vacuum, at 0 K, with the film strained to the substrate. Indices are on the axes of each space group's standard setting. Each crystal was relaxed beforehand in r²SCAN+rVV10 in VASP. The learned potential PET-MAD ranked its faces and endings, and with D3 chose the arrangement, and but for magnetic metals and some other magnets set the film's thinning and inner displacements and each slab's far face, which DFT holds as they are. r²SCAN+rVV10 in our DFT code (PAW, 480 eV, dipole correction) relaxed up to 6 Å on each side of the interface, and the same atoms of each slab alone, for up to three pairs of endings. The values are those of the pair with the highest work of separation less the cost of its two cuts, which is the potential's less what the bare slabs gain in DFT. Band edges are those of the unstrained bulk crystals in HSE06, plus any spin–orbit shift from r²SCAN in VASP, lined up by the atoms' potentials in each slab's middle, and followed to the interface along any field there.", "check_against_measurements": {"summary": "The barriers were compared with published measurements on 249 pairs, whatever face was measured and with a pair's two barriers related by its measured gap, and were 0.45 eV off for electrons and 0.53 for holes (root mean square), with the largest misses on wide gaps. Their differences between two substrates under one metal beat predicting none, though for electrons only narrowly without the gaps of over 5 eV, but those between two metals on one substrate didn't: they were 0.44 eV off against 0.38, though 70% of those measured at 0.2 eV or more had the right sign. The works were compared with those of 62 pairs, mostly from liquid drops on ceramics or glass and then raised by 28% (the median by which the solid metals' calculated surface energies exceed their liquids' measured surface tensions), and were 0.76 J/m² too high on average, most of all on nitrides, SiC and diamond, and their differences were worse than predicting none (1.04 against 0.54 J/m²). The dipole is unchecked. Where two metals' barriers were calculated to differ by 0.65 eV or more, the measured difference was typically a third of that, so a ranking of metals is the calculation's, and may not hold in real contacts. The 25 electron barriers that were calculated at 0.6 eV or less, with 1.5 eV or more for holes, were 0.5 eV too low on average. About a fifth of the library was added after this comparison: most of its magnets, ordered alloys and semimetals, every crystal of over 24 atoms, and those with Pr, Nd or a noble gas. Eleven electron barriers with those metals, seven of them Cr's, were then 0.77 eV off, or 0.43 without Cr on BN, which was 2.2 eV too low. Three more were stopped unfinished.", "properties": {"electron barrier": {"bar": "missed, with an error in a change of substrate of 0.63 eV, against a bar of 0.40 and 1.31 for predicting no change", "least_change_taken_as_resolved": "0.65 eV"}, "hole barrier": {"bar": "missed, with an error in a change of substrate of 0.80 eV, against a bar of 0.40 and 1.71 for predicting no change", "least_change_taken_as_resolved": "0.8 eV"}}, "failed": {"a barrier's change between two metals on one substrate": "an error of 0.44 eV, against a bar of 0.40 and 0.38 for predicting no change", "work of separation": "an error in a change of 1.04 J/m², against a bar of 0.45 and 0.54 for predicting no change"}}, "known_limit": "Against measurements of liquid metals on crystals with a gap, this method's works of separation did worse than predicting no change. They are those of ideal, clean faces, and can be many times the measured ones, above all on diamond, SiC and nitrides. Our DFT code often warns that a k-mesh, which is shifted off Γ, lacks the crystal's symmetry. For 107 bulk crystals with that warning, the HSE06 gaps were within 0.1 eV of VASP's. Its effect on the slabs is untested.", "warnings": ["Nothing tests how far the two crystals would react in time, or whether this interface could be grown. Other faces, endings or oxygen contents can give very different values."], "substrate": {"formula": "BaF2", "space_group": "Fm-3m", "lattice_lengths_A": [6.155, 6.155, 6.155], "face": "(111)", "cells_in_the_ending": 1, "outer_planes_before_relaxing": "F, Ba at 0.9 Å, F at 1.8 Å", "on_the_relaxed_bare_face": "each element's outermost atom lies at a depth of 0.0 Å for F and 0.8 Å for Ba", "hse06_gap_eV": 8.84, "r2scan_rvv10_gap_without_spin_orbit_coupling_eV": 7.31, "spin_orbit_coupling_included": true, "bare_ionisation_energy_eV": 8.92, "bare_electron_affinity_eV": 0.09}, "film": {"formula": "Pt", "space_group": "Fm-3m", "lattice_lengths_A": [3.935, 3.935, 3.935], "face": "(111)", "cells_in_the_ending": 1, "outer_planes_before_relaxing": "Pt, Pt at 2.3 Å", "note": "The lattice lengths are the unstrained crystal's, and the bare levels the strained film's.", "bare_work_function_eV": 5.77}, "fit": "7 cells of Pt(111) on 3 of BaF₂(111), with [2-31] along [1-21], in 49.2 Å² and 96 atoms; the film is strained by +2.4% and +2.4% in the plane and −2.9% along its normal", "values": {"electron_barrier_eV": 4.64, "hole_barrier_eV": 4.2, "work_of_separation_J_per_m2": 0.61, "shortest_distance_across_A": 2.19, "interface_dipole_eV": 1.05}, "standard_errors": {}, "definitions": {"electron_barrier_eV": "The substrate's conduction edge less the Fermi level.", "hole_barrier_eV": "The Fermi level less the substrate's valence edge.", "work_of_separation_J_per_m2": "The energy to part the interface into two relaxed slabs, with the film still strained.", "shortest_distance_across_A": "The shortest distance between an atom of the substrate and one of the film.", "interface_dipole_eV": "How far joining raises the film's levels against the substrate's, from where a common vacuum level puts them."}, "search": ["the learned potential PET-MAD, with D3's dispersion, relaxed 32 placings, and has a work of separation of 0.67 J/m² for this one", "BaF₂ ends, before relaxing and in one cell of its face, in F, Ba at 0.9 Å, F at 1.8 Å"], "other_endings": [], "bonding": "shortest distance across 2.19 Å (Pt–F, the film's atom first); contacts within 1.17 times their covalent radii and 0.7 Å of both atoms' shortest: Pt–F 2.0 per nm² at 2.19 Å, Pt–Ba 6.1 per nm² at 3.48–3.49 Å", "structure": {"cell_A": [[0.0, 7.539, 0.0], [-6.529, -3.769, 0.0], [0.0, 0.0, 46.08]], "symbols": "F Ba F F Ba F F Ba F F Ba F F Ba F F Ba F F Ba F F Ba F F Ba F F Ba F F Ba F F Ba F F Ba F F Ba F F Ba F F Ba F F Ba F F Ba F Pt Pt Pt Pt Pt Pt Pt Pt Pt Pt Pt Pt Pt Pt Pt Pt Pt Pt Pt Pt Pt Pt Pt Pt Pt Pt Pt Pt Pt Pt Pt Pt Pt Pt Pt Pt Pt Pt Pt Pt Pt Pt", "substrate_atoms": 54, "positions_from_the_learned_potential_A": [[-4.35, -0.0, 6.58], [-2.18, 1.25, 7.4], [-4.35, 2.51, 8.31], [-2.18, 1.26, 10.05], [-4.36, 2.51, 10.96], [-4.35, 0.0, 11.86], [-4.35, 2.51, 13.63], [-4.35, 0.0, 14.52], [-2.18, 1.26, 15.41], [-4.35, 0.0, 17.19], [-2.18, 1.26, 18.08], [-4.35, 2.51, 18.96], [-2.18, 1.26, 20.74], [-4.35, 2.51, 21.64], [-4.35, 0.01, 22.55], [-4.36, 2.56, 24.3], [-4.35, 0.03, 25.2], [-2.18, 1.26, 25.89], [-6.53, 3.77, 6.58], [-4.36, 5.02, 7.4], [-0.0, 2.51, 8.31], [-4.35, -2.51, 10.05], [-0.0, 2.51, 10.96], [0.0, 0.0, 11.86], [-6.53, -1.26, 13.63], [0.0, 0.0, 14.52], [-4.35, -2.51, 15.41], [0.0, 0.0, 17.19], [-4.35, 5.03, 18.08], [-6.53, -1.26, 18.96], [-4.35, 5.03, 20.74], [-0.0, 2.51, 21.64], [-0.01, -0.01, 22.55], [-6.48, -1.27, 24.3], [-0.02, 7.52, 25.2], [-4.35, 5.02, 26.19], [-2.18, 3.77, 6.58], [-0.0, 5.02, 7.4], [-2.18, 6.28, 8.31], [-6.53, 1.26, 10.05], [-2.18, -1.26, 10.96], [-2.18, 3.77, 11.86], [-2.18, 6.28, 13.63], [-2.18, 3.77, 14.52], [-6.53, 1.26, 15.41], [-2.18, 3.77, 17.19], [-6.53, 1.26, 18.08], [-2.18, 6.28, 18.96], [-6.53, 1.26, 20.74], [-2.18, 6.28, 21.64], [-2.17, 3.76, 22.55], [-2.21, 6.26, 24.3], [-2.15, 3.75, 25.2], [-0.0, 5.03, 25.94], [-1.87, -0.35, 39.5], [-3.11, -1.43, 37.28], [-0.62, 0.72, 35.1], [-1.87, -0.36, 32.93], [-3.11, -1.45, 30.71], [-3.41, 0.21, 28.55], [-5.6, 3.95, 39.5], [-0.31, 6.65, 37.28], [-4.35, -2.51, 35.1], [-5.6, 3.96, 32.91], [-0.32, 6.65, 30.75], [-0.64, 0.73, 28.55], [-0.0, 5.03, 39.5], [-1.24, 3.96, 37.28], [-5.28, 2.34, 35.1], [-6.53, 1.26, 32.92], [-1.24, 3.95, 30.75], [-1.54, 5.58, 28.52], [-2.8, 4.49, 39.5], [-4.04, 3.42, 37.28], [-1.55, 5.57, 35.1], [-2.8, 4.49, 32.91], [-4.06, 3.43, 30.71], [-4.35, -2.49, 28.43], [-3.73, 1.8, 39.5], [-4.97, 0.72, 37.28], [-2.48, 2.88, 35.1], [-3.73, 1.81, 32.93], [-4.97, 0.73, 30.75], [-5.29, 2.34, 28.52], [-4.67, -0.89, 39.5], [-5.91, -1.97, 37.28], [-3.42, 0.19, 35.1], [-4.65, -0.89, 32.91], [-5.89, -1.96, 30.71], [-6.22, -0.34, 28.52], [-0.94, 2.34, 39.5], [-2.17, 1.26, 37.28], [-6.21, -0.35, 35.1], [-0.92, 2.34, 32.93], [-2.17, 1.27, 30.78], [-2.47, 2.87, 28.55]], "relaxed_positions_A": [[-4.35, -0.0, 6.58], [-2.18, 1.25, 7.4], [-4.35, 2.51, 8.31], [-2.18, 1.26, 10.05], [-4.36, 2.51, 10.96], [-4.35, 0.0, 11.86], [-4.35, 2.51, 13.63], [-4.35, 0.0, 14.52], [-2.18, 1.26, 15.41], [-4.35, 0.0, 17.19], [-2.18, 1.26, 18.08], [-4.35, 2.51, 18.96], [-2.18, 1.26, 20.74], [-4.35, 2.52, 21.64], [-4.35, 0.01, 22.54], [-4.36, 2.57, 24.29], [-4.35, 0.03, 25.19], [-2.18, 1.25, 25.82], [-6.53, 3.77, 6.58], [-4.36, 5.02, 7.4], [-0.0, 2.51, 8.31], [-4.35, -2.51, 10.05], [-0.0, 2.51, 10.96], [0.0, 0.0, 11.86], [-6.53, -1.26, 13.63], [0.0, 0.0, 14.52], [-4.35, -2.51, 15.41], [0.0, 0.0, 17.19], [-4.35, 5.03, 18.08], [-6.53, -1.26, 18.96], [-4.35, 5.03, 20.74], [0.0, 2.51, 21.64], [-0.01, -0.01, 22.54], [-6.47, -1.28, 24.29], [-0.03, 7.52, 25.19], [-4.35, 5.03, 26.23], [-2.18, 3.77, 6.58], [-0.0, 5.02, 7.4], [-2.18, 6.28, 8.31], [-6.53, 1.26, 10.05], [-2.18, -1.26, 10.96], [-2.18, 3.77, 11.86], [-2.18, 6.28, 13.63], [-2.18, 3.77, 14.52], [-6.53, 1.26, 15.41], [-2.18, 3.77, 17.19], [-6.53, 1.26, 18.08], [-2.18, 6.28, 18.96], [-6.53, 1.26, 20.74], [-2.18, 6.28, 21.64], [-2.17, 3.76, 22.54], [-2.22, 6.25, 24.29], [-2.15, 3.75, 25.19], [0.0, 5.02, 25.86], [-1.87, -0.35, 39.49], [-3.11, -1.43, 37.27], [-0.62, 0.73, 35.08], [-1.88, -0.36, 32.92], [-3.12, -1.45, 30.72], [-3.42, 0.21, 28.55], [-5.6, 3.96, 39.49], [-0.31, 6.65, 37.27], [-4.35, -2.5, 35.08], [-5.6, 3.96, 32.91], [-0.32, 6.65, 30.76], [-0.64, 0.72, 28.55], [-0.01, 5.03, 39.49], [-1.24, 3.96, 37.27], [-5.28, 2.34, 35.08], [-6.53, 1.27, 32.92], [-1.23, 3.95, 30.76], [-1.54, 5.58, 28.52], [-2.8, 4.49, 39.49], [-4.04, 3.42, 37.27], [-1.55, 5.57, 35.08], [-2.8, 4.49, 32.91], [-4.05, 3.44, 30.72], [-4.35, -2.5, 28.42], [-3.74, 1.8, 39.49], [-4.97, 0.73, 37.27], [-2.48, 2.88, 35.08], [-3.73, 1.83, 32.92], [-4.97, 0.74, 30.76], [-5.29, 2.33, 28.52], [-4.67, -0.89, 39.49], [-5.91, -1.97, 37.27], [-3.42, 0.19, 35.08], [-4.66, -0.89, 32.91], [-5.88, -1.97, 30.72], [-6.22, -0.34, 28.52], [-0.94, 2.34, 39.49], [-2.18, 1.26, 37.27], [-6.22, -0.35, 35.08], [-0.91, 2.34, 32.92], [-2.18, 1.27, 30.79], [-2.46, 2.87, 28.55]], "largest_force_eV_per_A": 0.053}, "run_times": ["structure search with the learned potential PET-MAD and D3 (96 atoms): 90 s on 16 vCPUs (AMD EPYC).", "r²SCAN+rVV10 potentials and edges of a bulk crystal in our DFT code (3 atoms): 10 s on 16 vCPUs (AMD EPYC).", "HSE06 band edges of a bulk crystal in our DFT code (3 atoms): 6 s on 16 vCPUs (AMD EPYC).", "r²SCAN+rVV10 relaxation of a slab in our DFT code, 3 runs (42 to 96 atoms): 33 to 750 s each on 16 vCPUs (AMD EPYC, Intel Xeon).", "r²SCAN+rVV10 single point of a slab in our DFT code, 3 runs (42 to 96 atoms): 89 to 427 s each on 16 vCPUs (AMD EPYC)."]}